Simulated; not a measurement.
{"material": "P4₁2₁2 TeO₂(101) on Pnma AgTe(100)", "family": "junctions of semiconductors and insulators", "design": {"substrate": "AgTe", "film": "TeO2", "fit": 1}, "method": "Our DFT code. r²SCAN+rVV10 with PAW at 480 eV and a dipole correction, on two stoichiometric slabs that meet at one interface, in vacuum. A metal's slab is about 12 Å thick, and another's about 18 to 22 Å, or less in the densest crystals. The learned potential PET-MAD, with D3, thins the strained film, relaxes each slab's far face, and searches the placings of a few stored endings. It moves a magnetic metal, and some other magnets, only as a whole, and those thin as a usual metal does. For up to three pairs of endings, DFT then relaxes up to 6 Å on each side of the interface, with the rest of the film rigid, and the same atoms of each slab alone. The values are those of the pair with the highest work of separation less the cost of its two cuts, which is the potential's less what the bare slabs gain in DFT. Band edges are the unstrained bulk crystals' in HSE06, plus spin–orbit shifts from r²SCAN in VASP where an element is as heavy as Cu (in a magnet, only with Se, Br, Te or I). They are lined up by the atoms' potentials in each slab's middle, and followed to the interface along any field there. Where a metal's carriers enter r²SCAN's own bands, they are read just behind the relaxed atoms. The crystals were relaxed once beforehand in VASP's r²SCAN+rVV10, and PET-MAD ranked their faces.", "check_against_measurements": {"summary": "The valence offsets were compared with published measurements on 103 pairs, whatever face was measured, and the conduction offsets on 40, many of them derived from measured gaps. They were 0.91 and 0.93 eV off (root mean square). Half of the valence offsets were within 0.38 eV, but 19 missed by over 1 eV, and the worst by 3.9 eV. Sorted afterwards, those with a face that is said to be made neutral by a partly filled plane, or with a warning of a field, did no better than predicting no change, and those with a gap of over 6 eV were about 1.2 eV off. The work and the dipole are unchecked. About a fifth of the library was added after this comparison: most of its magnets, ordered alloys and semimetals, every crystal of over 24 atoms, and those with Pr, Nd or a noble gas.", "properties": {"valence offset": {"bar": "missed, with a mean error in a change of 0.92 eV, against a bar of 0.35 and 1.76 for predicting no change", "least_change_taken_as_resolved": "0.95 eV"}, "conduction offset": {"bar": "missed, with a mean error in a change of 0.70 eV, against a bar of 0.35 and 1.42 for predicting no change", "least_change_taken_as_resolved": "0.95 eV"}}}, "no_result": "The band edges of bulk AgTe couldn't be calculated, so no DFT was run on the interface. The electrons did not reach self-consistency.", "run_times": ["r²SCAN+rVV10 potentials and edges of a bulk crystal in our DFT code, 2 runs (12 to 32 atoms): 5 to 20 s each on 16 vCPUs (AMD EPYC).", "HSE06 band edges of a bulk crystal in our DFT code (32 atoms): 47 s on 60 vCPUs (Intel Xeon).", "HSE06 band edges of a bulk crystal in our DFT code (12 atoms): 10 s on 16 vCPUs (AMD EPYC).", "structure search with the learned potential PET-MAD and D3 (108 atoms): 439 s on 16 vCPUs (AMD EPYC)."]}